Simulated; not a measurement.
{"series": "Adsorption of the compounds MMe3 on chlorinated monoclinic HfO₂(-111), with 2.3 terminal Cl and 6.9 bridging Cl per nm²", "what_changes": "the central atom M", "about": "These values are gathered from the members' own records, and the series may have further members that aren't given here. A pair of members is compared in the methods that have both. The methods disagree on it if two put it in opposite orders, each by more than any stated margin, and it's otherwise too close to tell if one is within that margin. Signs are counted likewise. A percentage is null where the mean size is within the margin. Agreement between methods doesn't show that they're right.", "quantities": [{"quantity": "adsorption energy, in eV", "methods_and_checks": ["Plane-wave PAW DFT, with one adsorbate in a periodic slab's cell. A learned potential proposed the poses, r²SCAN+rVV10 relaxed the best, and the other functionals took its lowest structure, which they relaxed again on metals and left as it was elsewhere, so another form may be lower in them. Each value is for the lowest structure found in which the adsorbate stays whole, counted from the clean slab and the free adsorbate, and is negative for binding. A member that reacted in every start, or in effect in its lowest structure, is missing. Reactions weren't searched for and no barrier was calculated, so a member with no remark on a lower product may be only metastable too. Members can also differ in their cell, as each one's coverage shows, and unlike surfaces in their slab's thickness and in how fully they're ended."], "members": [{"member": "AlMe3", "note": "0.8 per nm²; Al bonded to the surface's Cl at 2.59 Å; counted from the monomer, though its vapour can be largely dimers; its class is unchecked against measurements", "r²SCAN+rVV10": -0.6, "rev-vdW-DF2": -0.53, "RPBE-D3": -0.54, "HSE06-D3": -0.74, "ωB97M-V": -0.65}, {"member": "GaMe3", "note": "0.8 per nm²; Ga partly bonded to the surface's Cl at 2.81 Å; its class is unchecked against measurements", "r²SCAN+rVV10": -0.51, "rev-vdW-DF2": -0.44, "RPBE-D3": -0.45, "HSE06-D3": -0.62, "ωB97M-V": -0.56}, {"member": "InMe3", "note": "0.8 per nm²; In partly bonded to the surface's Cl at 2.90 Å; the search also met a lower product of a reaction, at -0.60 eV in r²SCAN+rVV10; its class is unchecked against measurements", "r²SCAN+rVV10": -0.58, "rev-vdW-DF2": -0.48, "RPBE-D3": -0.49, "HSE06-D3": -0.7, "ωB97M-V": -0.62}], "agreement": {"margin": 0.05, "all methods": {"on_each_member's_sign": {"agree": 3, "disagree": 0}, "on_each_pair's_order": {"agree": 1, "disagree": 0, "too_close_to_tell": 2}}, "rev-vdW-DF2 against r²SCAN+rVV10": {"on_each_member's_sign": {"agree": 3, "disagree": 0}, "on_each_pair's_order": {"agree": 1, "disagree": 0, "too_close_to_tell": 2}, "mean_difference": 0.08, "mean_absolute_difference_as_percent_of_the_mean_size": 14.2, "mean_absolute_difference_in_changes_between_members_as_percent_of_their_mean_size": 33.3}, "RPBE-D3 against r²SCAN+rVV10": {"on_each_member's_sign": {"agree": 3, "disagree": 0}, "on_each_pair's_order": {"agree": 1, "disagree": 0, "too_close_to_tell": 2}, "mean_difference": 0.07, "mean_absolute_difference_as_percent_of_the_mean_size": 12.4, "mean_absolute_difference_in_changes_between_members_as_percent_of_their_mean_size": 33.3}, "HSE06-D3 against r²SCAN+rVV10": {"on_each_member's_sign": {"agree": 3, "disagree": 0}, "on_each_pair's_order": {"agree": 2, "disagree": 0, "too_close_to_tell": 1}, "mean_difference": -0.123, "mean_absolute_difference_as_percent_of_the_mean_size": 21.9, "mean_absolute_difference_in_changes_between_members_as_percent_of_their_mean_size": 33.3}, "ωB97M-V against r²SCAN+rVV10": {"on_each_member's_sign": {"agree": 3, "disagree": 0}, "on_each_pair's_order": {"agree": 2, "disagree": 0, "too_close_to_tell": 1}, "mean_difference": -0.0467, "mean_absolute_difference_as_percent_of_the_mean_size": 8.3, "mean_absolute_difference_in_changes_between_members_as_percent_of_their_mean_size": 11.1}}}]}